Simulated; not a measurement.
{"formula": "Sc3Ag3Ge2Si", "space_group": "P-62m", "property": "plasma frequency and Fermi velocity", "method": {"name": "r²SCAN", "program": "Our DFT code and BoltzTraP2 26.3.1", "known_error": "In our tests on 28 metals, its plasma frequencies missed the measured ones by 13% in the median and were mostly too high, most of all in the magnets Fe and FeSn, at 1.7 and 2.6 times the measured."}, "notes": ["BoltzTraP2 interpolated the bands from 288 irreducible k-points. The sums over the Fermi surface are at 300 K, without spin–orbit coupling. The plasma frequency is Drude's, unscreened. All electrons are taken to have one mean free path λ, which isn't calculated. Correlations that make electrons heavier are left out."], "caution": "Some of these results are doubtful; see the notes after them.", "structure": {"cell": {"a": 6.852, "c": 4.002}, "sites": [["Sc", "3f", 0.4165, 0, 0], ["Ag", "3g", 0.752, 0, 0.5], ["Ge", "2d", "1/3", "2/3", 0.5], ["Si", "1a", 0, 0, 0]], "relaxed_in": "r²SCAN", "starting_structure": "a guess, made by putting other elements into another crystal's structure, and relaxing or resizing it with learned potentials"}, "values": {"plasma_frequency_eV": 1.33, "rms_fermi_velocity_1e5_m_per_s": 2.92, "resistivity_times_mean_free_path_1e-16_ohm_m2": 90.7, "lowest_plasma_frequency_eV": 0.94, "highest_plasma_frequency_eV": 1.88, "resistivity_times_mean_free_path_along_best_axis_1e-16_ohm_m2": 48.2, "resistivity_times_mean_free_path_along_worst_axis_1e-16_ohm_m2": 162}, "ground_state": {"method": "r²SCAN", "program": "our DFT code", "energy_above_hull_meV_per_atom": 0, "magnetic_order": "none"}, "repeats": [{"of": "a sum over the Fermi surface", "report": ["Fermi surface at 300 K, on the structure that our DFT code relaxed, by BoltzTraP2 on VASP's bands in r²SCAN without spin–orbit coupling.", "The plasma frequency is 0.93 eV in the ab plane and 1.87 along c, with a root mean square of 1.32. The root-mean-square velocity is 2.92 × 10⁵ m/s. On its own k-mesh and at 300 K, this sum has 0.14 states per eV and atom at the Fermi level.", "With one mean free path for all electrons, the resistivity times that path is 163 × 10⁻¹⁶ Ω m² in the ab plane and 48.4 along c, with a harmonic mean of 91.3.", "Each run chooses its own uniform k-mesh, which here has 4,508 points, so part of any difference from another run may be the mesh's."], "run_times": {"this_calculation": ["BoltzTraP2, band interpolation and Boltzmann transport, 3 runs (9 atoms, 6 bands): from 3 s (56 irreducible k-points) to 3 s (288 irreducible k-points) on 4 vCPUs (AMD EPYC), summing to 9 s."]}}], "notes_on_the_results": {"notes": ["The plasma frequency is 0.94 eV in the ab plane and 1.88 along c, with a root mean square of 1.33. On their own k-mesh, these sums have 0.14 states per eV and atom at the Fermi level.", "The resistivity times λ is 162 × 10⁻¹⁶ Ω m² in the ab plane and 48.2 along c, with a harmonic mean of 90.7.", "In this method it has few carriers, whose number rests on a slight overlap of the bands, so these figures are only rough."]}, "run_times": {"this_property": ["Our DFT code, r²SCAN single point with band energies, 2 runs (9 atoms, 360 k-points): 18 s (bands at 56 k-points) and 27 s (bands at 126 k-points) on 4 vCPUs (AMD EPYC).", "Our DFT code, r²SCAN single point with band energies, 3 runs (9 atoms, 360 k-points): from 14 s (bands at 288 k-points) to 17 s (bands at 320 k-points) on 16 vCPUs (AMD EPYC), summing to 47 s.", "BoltzTraP2, band interpolation and Boltzmann transport, 3 runs (9 atoms, 6 bands): from 4 s (56 irreducible k-points) to 5 s (288 irreducible k-points) on 4 vCPUs (AMD EPYC), summing to 13 s.", "Together these used 16 vCPU-minutes."]}}